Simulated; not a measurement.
{"property": "local vibrational modes of a defect", "host": "3C-SiC", "formula": "SiC", "defect": "B on a site of Si paired with P on a site of Si", "symbol": "B_Si–P_Si", "charge": "0", "space_group_of_the_host": "F-43m", "series": ["Local modes of B on a site of Si paired with another defect, in 3C-SiC", "Local modes of B_Si–P_Si in 3C-SiC, by charge", "Local modes of B_Si–P_Si(0) across hosts"], "method": "Every value is calculated by DFT, and not measured, in the plane-wave PAW program VASP 6.6.1, and is in the meta-GGA r²SCAN unless it's under another method's name. The cell has 90 sites, on the lattice of r²SCAN in our DFT code, with one mean-value k-point, a cutoff of 500 eV and the PAW files B_GW, C_GW_new, P_GW and Si. Each run began with a rough one in PBEsol. The form and spin that it starts from were the lowest at this charge in HSE06, in a search of many sites, shapes and spins in our DFT code, on an earlier build, in which this charge is stable for some Fermi levels. That leaves out states whose carrier spreads into the host's bands. Such a search misses a lower form in about 4% of cases. r²SCAN relaxed that start, and moved each light atom (P#2 and B#1) by ±0.02 Å along three axes. The other force constants began as the perfect supercell's in r²SCAN, with guessed springs for new bonds. Those that a local mode needs were then calculated, by further moves along it, until at least 95% of it lay along calculated moves. That analysis is by our own code. To compare methods, the screened hybrid HSE06 and the GGAs PBEsol and RPBE were each set to relax the defect in that cell, and to move it there along the highest of those modes, up to three (only the highest of a degenerate set), allowing for a small change in their shape. All keep that one lattice. Each method's own would change its values. There is no dispersion term, spin–orbit coupling, temperature or zero-point expansion of the lattice.", "lab_check": "For modes of heavier atoms, r²SCAN passed a check against 45 measured lines in semiconductors, with none in an oxide. It found no mode for one. Its harmonic values of the rest were 2.0% off on average and 9% at worst, and its changes between defects in one host were 8% off, with the right sign in 269 of the 270 that were over 3%. HSE06 was about 2% off, and PBEsol and RPBE 3 to 4% too low. Over both H and heavier atoms, 45 isotope shifts were 4.6% off. Most of the measured lines were read in abstracts, reviews and tables, and no mode in a gap of the host's bands was among them.", "known_error": "In 95 defects in oxides, nitrides and other crystals with wide gaps, a cell of about twice this size changed local modes by 0.5% on average and 2.6% at most, but for one that relaxed otherwise. A 2×2×2 k-mesh changed those of about 120 defects by 0.2% on average and 3% at most. Harder PAW files at 950 eV changed 115 defects' modes by 0.5% on average and 7% at most. Moving every atom changed three defects' by at most 0.2%. A mode near a band's edge can count as local in one cell and not in another, and one can be missed if it's weakly localised, above all in a gap, or if it lies mostly on a displaced neighbour. Under 1,000 cm⁻¹ HSE06's values, which come from its forces, are now and then rough. ", "definitions": "A local mode here lies outside the perfect crystal's phonon bands (over 1% above their top, or in a gap and 2.5% clear of them), and has at least 30% of its kinetic energy on the light atoms and their neighbours. The defect's other atoms may have modes of their own, which are given apart, and only where they were calculated and lie over 2% above the bands. The point group is that of the atoms within about 3 Å of the defect, to 0.05 Å. Modes that it makes degenerate are given as one, at their mean, since the cell's shape and its k-points can split them, and can lower the point group too. Wavenumbers are harmonic unless they're called anharmonic, and are for each element's commonest isotope. Whether a mode shows in infrared absorption or Raman scattering isn't calculated. A light atom's force constants and own wavenumbers are with every other atom held, along its three principal axes, and aren't lines of a spectrum. Its quartiles are those of the wavenumbers among which its kinetic energy along that axis is shared once all atoms move. Inside the host's bands these are rough, since they rest mostly on the perfect crystal's force constants, and are no sharp lines. A small v is a vacancy.", "structure_in_r²SCAN": {"shape": "One B lies on a 4-fold site of Si, with 4 C at 1.75 to 1.82 Å. One P lies on a 4-fold site of Si, with 4 C at 1.82 to 1.84 Å. Those two atoms are 3.04 Å apart.", "point_group": "Cs", "atoms_Å": {"B#1": "0.000 0.000 0.000", "P#2": "2.148 2.148 0.034", "C#3": "1.022 -1.019 -0.993", "C#4": "-1.020 1.022 -0.992", "C#5": "-1.008 -1.007 1.047", "C#6": "1.067 1.067 1.025", "C#7": "3.232 1.129 -1.024", "C#8": "1.127 3.232 -1.024", "C#9": "3.222 3.222 1.079"}, "largest_force_left_eV/Å": 0.009}, "electrons_in_r²SCAN": {"net_spin_μB": 0, "least_gap_within_one_spin_at_the_k_point_eV": 2.73, "energies_of_other_net_spins_above_it_unrelaxed_eV": {"2 μB": 2.71}}, "top_of_the_host's_phonon_bands_in_r²SCAN": "965 cm⁻¹, from the force constants of a perfect cell of 216 sites. Those lack the long-range field of the longest longitudinal optical waves, which may lie higher, or in a gap. Without that field a gap among the optical bands can also close, and a mode in it then isn't listed.", "local_modes": [{"r²SCAN_wavenumber_cm⁻¹": 721, "degeneracy": 1, "lies": "in the gap between the host's phonon bands, from 644 to 743 cm⁻¹", "motion": "It's mostly a motion of other atoms, with under a tenth of its kinetic energy on P#2 and B#1.", "shares_of_its_kinetic_energy": {"C#8": 0.31, "C#7": 0.31, "C#9": 0.15}, "moves_for_a_longest_of_1": {"B#1": "0.10 -0.08 0.01", "C#4": "-0.04 0.08 -0.04", "C#5": "0.05 -0.09 0.03", "C#6": "-0.12 0.15 0.01", "C#7": "0.51 -0.16 0.84", "C#8": "0.14 -0.59 -0.79", "C#9": "-0.45 0.53 0.00"}, "changes_of_bonds_with_those_moves": {"P#2–C#7": -0.1, "B#1–C#4": 0.2}, "by_method_cm⁻¹": {"r²SCAN": 721, "HSE06": 728, "PBEsol": 712, "RPBE": 718}, "methods'_range_as_%_of_their_mean": 2.2}, {"r²SCAN_wavenumber_cm⁻¹": 713, "degeneracy": 1, "lies": "in the gap between the host's phonon bands, from 644 to 743 cm⁻¹", "motion": "It's mostly a motion of other atoms, with under a tenth of its kinetic energy on P#2 and B#1.", "shares_of_its_kinetic_energy": {"C#3": 0.25, "C#4": 0.18, "C#5": 0.1, "C#7": 0.04, "C#6": 0.04, "C#8": 0.03, "C#9": 0.03}, "moves_for_a_longest_of_1": {"B#1": "0.04 0.13 0.22", "C#3": "0.58 -0.61 -0.55", "C#4": "-0.54 0.48 -0.48", "C#5": "-0.40 -0.32 0.35", "C#6": "0.21 0.11 0.31", "C#7": "-0.38 -0.14 0.00", "C#8": "-0.15 -0.31 0.13", "C#9": "-0.01 0.08 -0.32"}, "changes_of_bonds_with_those_moves": {"P#2–C#7": -0.16, "P#2–C#8": -0.19, "P#2–C#9": -0.15, "B#1–C#3": 1.18, "B#1–C#4": 0.94, "B#1–C#5": 0.58, "B#1–C#6": 0.13}, "by_method_cm⁻¹": {"r²SCAN": 713, "HSE06": 723, "PBEsol": 710, "RPBE": 715}, "methods'_range_as_%_of_their_mean": 1.8}, {"r²SCAN_wavenumber_cm⁻¹": 692, "degeneracy": 1, "lies": "in the gap between the host's phonon bands, from 644 to 743 cm⁻¹", "shares_of_its_kinetic_energy": {"C#4": 0.31, "C#3": 0.27, "B#1": 0.17}, "moves_for_a_longest_of_1": {"B#1": "0.56 -0.55 -0.01", "C#3": "-0.45 0.56 0.60", "C#4": "-0.58 0.51 -0.63", "C#5": "0.04 -0.13 0.02", "C#6": "0.16 -0.15 0.03", "C#7": "0.07 0.13 -0.17", "C#8": "-0.16 -0.12 0.15"}, "changes_of_bonds_with_those_moves": {"P#2–C#7": 0.11, "P#2–C#8": -0.11, "B#1–C#3": -1.58, "B#1–C#4": 1.64}, "isotopes_in_r²SCAN": [{"change": "¹⁰B in place of ¹¹B at B#1", "wavenumber_cm⁻¹": 699, "shift_cm⁻¹": 6.5}], "by_method_cm⁻¹": {"r²SCAN": 692, "HSE06": 713, "PBEsol": 707, "RPBE": 711}, "methods'_range_as_%_of_their_mean": 2.9}, {"r²SCAN_wavenumber_cm⁻¹": 677, "degeneracy": 1, "lies": "in the gap between the host's phonon bands, from 644 to 743 cm⁻¹", "motion": "It mainly stretches C#5–B#1.", "shares_of_its_kinetic_energy": {"C#5": 0.5, "B#1": 0.15, "C#4": 0.07, "C#3": 0.06}, "moves_for_a_longest_of_1": {"B#1": "0.22 0.24 -0.47", "C#3": "-0.17 0.25 0.15", "C#4": "0.26 -0.20 0.18", "C#5": "-0.59 -0.61 0.53", "C#6": "0.11 0.12 -0.02", "C#7": "-0.03 -0.04 0.01", "C#8": "-0.04 -0.03 0.01"}, "changes_of_bonds_with_those_moves": {"P#2–C#6": -0.18, "B#1–C#3": -0.59, "B#1–C#4": -0.65, "B#1–C#5": 1.54, "B#1–C#6": 0.12}, "isotopes_in_r²SCAN": [{"change": "¹⁰B in place of ¹¹B at B#1", "wavenumber_cm⁻¹": 683, "shift_cm⁻¹": 6.0}, {"change": "¹³C in place of ¹²C at C#5", "wavenumber_cm⁻¹": 663, "shift_cm⁻¹": -13.3}]}], "light_atoms_in_r²SCAN": [{"atom": "P#2", "neighbours_Å": {"C#6": 1.823, "C#7": 1.826, "C#8": 1.826, "C#9": 1.843}, "principal_axes": [{"axis": "0.72 -0.45 -0.53", "force_constant_eV/Å²": 30.1, "own_wavenumber_cm⁻¹": 514, "quartiles_cm⁻¹": [340, 450, 580]}, {"axis": "0.21 -0.60 0.78", "force_constant_eV/Å²": 30.0, "own_wavenumber_cm⁻¹": 513, "quartiles_cm⁻¹": [350, 450, 590]}, {"axis": "0.67 0.67 0.34", "force_constant_eV/Å²": 28.3, "own_wavenumber_cm⁻¹": 499, "quartiles_cm⁻¹": [340, 410, 590]}]}, {"atom": "B#1", "neighbours_Å": {"C#3": 1.751, "C#4": 1.752, "C#5": 1.768, "C#6": 1.824}, "principal_axes": [{"axis": "0.74 -0.66 -0.11", "force_constant_eV/Å²": 16.3, "own_wavenumber_cm⁻¹": 634, "quartiles_cm⁻¹": [560, 620, 690]}, {"axis": "0.22 0.39 -0.89", "force_constant_eV/Å²": 16.0, "own_wavenumber_cm⁻¹": 628, "quartiles_cm⁻¹": [550, 620, 680]}, {"axis": "-0.64 -0.64 -0.44", "force_constant_eV/Å²": 13.4, "own_wavenumber_cm⁻¹": 575, "quartiles_cm⁻¹": [480, 570, 600]}]}], "bonds_by_method_Å": {"mean from P#2 to C#6, C#7, C#8 and C#9": {"r²SCAN": 1.83, "HSE06": 1.828, "PBEsol": 1.828, "RPBE": 1.832}, "mean from B#1 to C#3, C#4 and C#5": {"r²SCAN": 1.757, "HSE06": 1.753, "PBEsol": 1.744, "RPBE": 1.747}}, "host_crystal": {"primitive_cell_Å": ["2.1783 -2.1783 0.0000", "-2.1783 0.0000 -2.1783", "2.1783 2.1783 0.0000"], "supercell_matrices": {"90 sites": [[1, 2, 4], [-1, 3, 1], [-4, -3, -2]]}}, "run_times": ["r²SCAN relaxation, force constants and local modes, in VASP, in the small cell (90 atoms): 2,914 s on 16 vCPUs (AMD EPYC).", "HSE06 relaxation and displacements, in VASP, in the small cell (90 atoms): 1,426 s on 16 vCPUs (AMD EPYC).", "PBEsol relaxation and displacements, in VASP, in the small cell (90 atoms): 299 s on 16 vCPUs (AMD EPYC).", "RPBE relaxation and displacements, in VASP, in the small cell (90 atoms): 295 s on 16 vCPUs (AMD EPYC).", "r²SCAN single point at another spin, in VASP, in the small cell (90 atoms): 114 s on 16 vCPUs (AMD EPYC)."]}